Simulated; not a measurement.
{"material": "R-3m LiCoO₂(10-14) on I4/mmm Ba₂ZrO₄(110)", "family": "junctions of semiconductors and insulators", "design": {"substrate": "Ba2ZrO4", "film": "LiCoO2", "fit": 1}, "method": "One abrupt interface between two stoichiometric slabs in vacuum, at 0 K, with the film strained to the substrate. Indices are on the axes of each space group's standard setting. Each crystal was relaxed beforehand in r²SCAN+rVV10 in VASP. The learned potential PET-MAD ranked its faces and endings, and with D3 chose the arrangement, and but for magnetic metals and some other magnets set the film's thinning and inner displacements and each slab's far face, which DFT holds as they are. r²SCAN+rVV10 in our DFT code (PAW, 480 eV, dipole correction) relaxed up to 6 Å on each side of the interface, and the same atoms of each slab alone, for up to three pairs of endings. The values are those of the pair with the highest work of separation less the cost of its two cuts, which is the potential's less what the bare slabs gain in DFT. Band edges are those of the unstrained bulk crystals in HSE06, plus any spin–orbit shift from r²SCAN in VASP, lined up by the atoms' potentials in each slab's middle, and followed to the interface along any field there.", "check_against_measurements": {"summary": "The valence offsets were compared with published measurements on 103 pairs, whatever face was measured, and the conduction offsets on 40, many of them derived from measured gaps. They were 0.91 and 0.93 eV off (root mean square). Half of the valence offsets were within 0.38 eV, but 19 missed by over 1 eV, and the worst by 3.9 eV. Sorted afterwards, those with a face that is said to be made neutral by a partly filled plane, or with a warning of a field, did no better than predicting no change, and those with a gap of over 6 eV were about 1.2 eV off. The work and the dipole are unchecked. About a fifth of the library was added after this comparison: most of its magnets, ordered alloys and semimetals, every crystal of over 24 atoms, and those with Pr, Nd or a noble gas.", "properties": {"valence offset": {"bar": "missed, with a mean error in a change of 0.92 eV, against a bar of 0.35 and 1.76 for predicting no change", "least_change_taken_as_resolved": "0.95 eV"}, "conduction offset": {"bar": "missed, with a mean error in a change of 0.70 eV, against a bar of 0.35 and 1.42 for predicting no change", "least_change_taken_as_resolved": "0.95 eV"}}}, "known_limit": "Our DFT code often warns that a k-mesh, which is shifted off Γ, lacks the crystal's symmetry. For 107 bulk crystals with that warning, the HSE06 gaps were within 0.1 eV of VASP's. Its effect on the slabs is untested.", "warnings": ["LiCoO₂ is taken to have no magnetic order, and so has no spin here, whether or not r²SCAN would give it a moment.", "Nothing tests how far the two crystals would react in time, or whether this interface could be grown. Other faces, endings or oxygen contents can give very different values."], "caution": "Some of these results are doubtful; see the notes after them.", "substrate": {"formula": "Ba2ZrO4", "space_group": "I4/mmm", "lattice_lengths_A": [4.182, 4.182, 13.431], "face": "(110)", "cells_in_the_ending": 1, "outer_planes_before_relaxing": "O, Ba₂ZrO₂ at 1.5 Å, O₂ at 3.0 Å (the cut goes through a plane of O₂, and leaves it partly filled, with O)", "on_the_relaxed_bare_face": "each element's outermost atom lies at a depth of 0.0 Å for O, 1.1 Å for Zr and 1.1 Å for Ba", "hse06_gap_eV": 4.61, "r2scan_rvv10_gap_without_spin_orbit_coupling_eV": 3.61, "spin_orbit_coupling_included": true, "bare_ionisation_energy_eV": 6.24, "bare_electron_affinity_eV": 1.63}, "film": {"formula": "LiCoO2", "space_group": "R-3m", "lattice_lengths_A": [2.803, 2.803, 13.86], "face": "(10-14)", "cells_in_the_ending": 1, "outer_planes_before_relaxing": "LiCoO₂, LiCoO₂ at 2.1 Å", "on_the_relaxed_bare_face": "each element's outermost atom lies at a depth of 0.0 Å for O, 0.0 Å for Li and 0.1 Å for Co", "note": "The lattice lengths are the unstrained crystal's, and the bare levels the strained film's.", "hse06_gap_eV": 4.25, "r2scan_rvv10_gap_without_spin_orbit_coupling_eV": 1.92, "spin_orbit_coupling_included": false, "bare_ionisation_energy_eV": 6.37, "bare_electron_affinity_eV": 2.11}, "fit": "5 cells of LiCoO₂(10-14) on 2 of Ba₂ZrO₄(110), with [20-2-1] along [1-10], in 79.4 Å² and 278 atoms; the film is strained by +4.8% and −4.2% in the plane and −0.5% along its normal", "values": {"valence_offset_eV": 0.36, "conduction_offset_eV": 0.0, "work_of_separation_J_per_m2": 0.89, "shortest_distance_across_A": 1.9, "interface_dipole_eV": 0.48, "alignment": "between types I and II, as the two conduction edges are nearly level"}, "standard_errors": {}, "definitions": {"valence_offset_eV": "The film's valence edge less the substrate's.", "conduction_offset_eV": "The film's conduction edge less the substrate's.", "work_of_separation_J_per_m2": "The energy to part the interface into two relaxed slabs, with the film still strained.", "shortest_distance_across_A": "The shortest distance between an atom of the substrate and one of the film.", "interface_dipole_eV": "How far joining raises the film's levels against the substrate's, from where a common vacuum level puts them."}, "search": ["the learned potential PET-MAD, with D3's dispersion, relaxed 32 placings, and has a work of separation of 0.94 J/m² for this one", "Ba₂ZrO₄ ends, before relaxing and in one cell of its face, in O, Ba₂ZrO₂ at 1.5 Å, O₂ at 3.0 Å (the cut goes through a plane of O₂, and leaves it partly filled, with O)", "LiCoO₂ ends, before relaxing and in one cell of its face, in LiCoO₂, LiCoO₂ at 2.1 Å"], "other_endings": [], "bonding": "shortest distance across 1.90 Å (Co–O, the film's atom first); contacts within 1.17 times their covalent radii and 0.7 Å of both atoms' shortest: Co–O 2.5 per nm² at 1.90–1.98 Å, Li–O 1.3 per nm² at 1.91 Å, O–Ba 6.3 per nm² at 2.82–3.16 Å, Li–Ba 3.8 per nm² at 3.03–3.58 Å, Co–Ba 2.5 per nm² at 3.21–3.37 Å, Li–Zr 1.3 per nm² at 3.33 Å, Co–Zr 1.3 per nm² at 3.35 Å", "structure": {"cell_A": [[5.914, 0.0, 0.0], [0.0, 13.431, 0.0], [0.0, 0.0, 51.2]], "symbols": "O Ba Ba Zr O O O O Ba Ba Zr O O O O Ba Ba Zr O O O O Ba Ba Zr O O O O Ba Ba Zr O O O O Ba Ba Zr O O O O Ba Ba Zr O O O O Ba Ba Zr O O O O Ba Ba Zr O O O O Ba Ba Zr O O O O Ba Ba Zr O O O O Ba Ba Zr O O O O Ba Ba Zr O O O O Ba Ba Zr O O O O Li Co O O Li Co O O Li Co O O Li Co O O Li Co O O Li Co O O Li Co O O Li Co O O Li Co O O Li Co O O Li Co O O Li Co O O Li Co O O Li Co O O Li Co O O Li Co O O Li Co O O Li Co O O Li Co O O Li Co O O Li Co O O Li Co O O Li Co O O Li Co O O Li Co O O Li Co O O Li Co O O Li Co O O Li Co O O Li Co O O Li Co O O Li Co O O Li Co O O Li Co O O Li Co O O Li Co O O Li Co O O Li Co O O Li Co O O Li Co O O Li Co O O Li Co O O Li Co O O Li Co O O Li Co O", "substrate_atoms": 98, "positions_from_the_learned_potential_A": [[3.99, 0.0, 6.79], [5.79, 4.67, 7.86], [2.83, 2.06, 7.87], [5.64, 0.0, 7.83], [0.18, 2.02, 7.82], [3.14, 4.7, 7.81], [1.61, 0.0, 9.21], [4.59, 13.43, 9.51], [2.97, 4.74, 10.83], [0.01, 1.98, 10.83], [2.93, 13.43, 10.78], [2.96, 2.13, 10.77], [5.91, 4.59, 10.77], [4.44, 0.0, 12.29], [1.48, 0.0, 12.29], [0.0, 4.73, 13.77], [2.96, 1.98, 13.77], [0.0, 0.0, 13.77], [0.0, 2.12, 13.77], [2.96, 4.6, 13.77], [1.48, 0.0, 15.25], [4.44, 0.0, 15.25], [2.96, 4.73, 16.73], [0.0, 1.98, 16.73], [2.96, 0.0, 16.73], [2.96, 2.12, 16.73], [0.0, 4.6, 16.73], [4.44, 0.0, 18.2], [1.48, 0.0, 18.2], [0.0, 4.73, 19.68], [2.96, 1.98, 19.68], [0.0, 0.0, 19.68], [0.0, 2.12, 19.68], [2.96, 4.6, 19.68], [1.48, 0.0, 21.16], [4.44, 0.0, 21.16], [2.95, 4.72, 22.62], [5.9, 1.94, 22.6], [2.94, 13.33, 22.69], [3.0, 2.04, 22.73], [5.91, 4.59, 22.65], [4.62, 13.07, 23.96], [1.57, 13.23, 24.22], [5.7, 4.61, 25.61], [2.76, 2.14, 25.55], [5.69, 0.05, 25.6], [0.15, 2.03, 25.35], [3.1, 4.73, 25.47], [3.99, 0.24, 26.53], [1.03, 6.72, 6.79], [2.83, 11.38, 7.86], [5.79, 8.77, 7.87], [2.68, 6.72, 7.83], [3.14, 8.74, 7.82], [0.18, 11.41, 7.81], [4.57, 6.72, 9.21], [1.64, 6.71, 9.51], [0.02, 11.46, 10.83], [2.97, 8.69, 10.83], [5.88, 6.72, 10.78], [0.0, 8.84, 10.77], [2.95, 11.3, 10.77], [1.48, 6.72, 12.29], [4.44, 6.72, 12.29], [2.96, 11.45, 13.77], [0.0, 8.7, 13.77], [2.96, 6.72, 13.77], [2.96, 8.83, 13.77], [0.0, 11.31, 13.77], [4.44, 6.72, 15.25], [1.48, 6.72, 15.25], [5.91, 11.45, 16.73], [2.96, 8.7, 16.73], [5.91, 6.72, 16.73], [5.91, 8.83, 16.73], [2.96, 11.31, 16.73], [1.48, 6.72, 18.2], [4.44, 6.72, 18.2], [2.96, 11.45, 19.68], [5.91, 8.7, 19.68], [2.96, 6.72, 19.68], [2.96, 8.83, 19.68], [5.91, 11.31, 19.68], [4.44, 6.72, 21.16], [1.48, 6.72, 21.16], [0.04, 11.41, 22.47], [2.97, 8.71, 22.63], [5.88, 6.71, 22.67], [5.89, 8.83, 22.71], [2.9, 11.25, 22.44], [1.63, 6.75, 23.96], [4.57, 6.73, 24.27], [2.85, 11.45, 25.87], [5.72, 8.76, 25.62], [2.69, 6.72, 25.61], [3.15, 8.74, 25.57], [0.43, 11.7, 26.46], [0.94, 6.63, 26.6], [5.65, 4.96, 44.4], [4.07, 3.62, 44.41], [1.02, 3.61, 44.32], [2.39, 4.96, 44.32], [1.19, 3.61, 42.5], [5.41, 4.96, 42.42], [2.51, 4.96, 42.4], [3.85, 6.3, 42.32], [2.62, 4.96, 40.48], [1.01, 3.62, 40.41], [3.96, 3.62, 40.41], [5.31, 4.96, 40.35], [4.08, 3.61, 38.5], [2.47, 4.96, 38.43], [5.42, 4.96, 38.43], [0.85, 6.31, 38.37], [5.54, 4.96, 36.52], [3.93, 3.62, 36.46], [0.97, 3.62, 36.46], [2.31, 4.96, 36.39], [1.08, 3.61, 34.54], [5.39, 4.96, 34.48], [2.43, 4.96, 34.48], [3.77, 6.31, 34.42], [2.54, 4.96, 32.57], [0.92, 3.61, 32.53], [3.88, 3.62, 32.5], [5.23, 4.96, 32.43], [3.99, 3.61, 30.59], [2.36, 4.99, 30.51], [5.34, 4.96, 30.5], [0.76, 6.3, 30.42], [5.47, 4.97, 28.56], [3.76, 3.65, 28.63], [0.96, 3.63, 28.62], [2.24, 4.97, 28.5], [5.65, 7.64, 44.4], [4.07, 6.3, 44.41], [1.02, 6.3, 44.32], [2.39, 7.64, 44.32], [1.19, 6.3, 42.5], [5.41, 7.65, 42.42], [2.51, 7.64, 42.4], [3.85, 8.99, 42.32], [2.62, 7.64, 40.48], [1.01, 6.3, 40.41], [3.96, 6.3, 40.41], [5.31, 7.65, 40.35], [4.08, 6.3, 38.5], [2.47, 7.65, 38.43], [5.42, 7.65, 38.43], [0.85, 8.99, 38.37], [5.54, 7.64, 36.52], [3.93, 6.3, 36.46], [0.97, 6.3, 36.46], [2.31, 7.65, 36.39], [1.08, 6.3, 34.54], [5.39, 7.65, 34.48], [2.43, 7.65, 34.48], [3.77, 8.99, 34.42], [2.54, 7.65, 32.57], [0.92, 6.3, 32.48], [3.89, 6.3, 32.51], [5.23, 7.65, 32.44], [4.01, 6.3, 30.61], [2.38, 7.64, 30.53], [5.34, 7.65, 30.52], [0.73, 8.99, 30.46], [5.47, 7.67, 28.6], [3.74, 6.3, 28.71], [0.92, 6.35, 28.49], [2.28, 7.66, 28.56], [5.65, 10.33, 44.4], [4.07, 8.99, 44.41], [1.02, 8.99, 44.32], [2.39, 10.33, 44.32], [1.19, 8.99, 42.5], [5.41, 10.33, 42.42], [2.51, 10.33, 42.4], [3.85, 11.67, 42.32], [2.62, 10.33, 40.48], [1.01, 8.99, 40.41], [3.96, 8.99, 40.41], [5.31, 10.34, 40.35], [4.08, 8.98, 38.5], [2.47, 10.33, 38.43], [5.42, 10.33, 38.43], [0.85, 11.68, 38.37], [5.54, 10.33, 36.52], [3.93, 8.99, 36.46], [0.97, 8.99, 36.46], [2.31, 10.34, 36.39], [1.08, 8.98, 34.54], [5.39, 10.33, 34.48], [2.43, 10.33, 34.48], [3.77, 11.68, 34.42], [2.54, 10.33, 32.57], [0.92, 8.99, 32.53], [3.88, 8.99, 32.5], [5.23, 10.34, 32.44], [3.99, 9.0, 30.6], [2.36, 10.37, 30.48], [5.33, 10.33, 30.51], [0.78, 11.66, 30.39], [5.41, 10.29, 28.59], [3.71, 9.0, 28.59], [0.96, 8.99, 28.62], [2.2, 10.35, 28.4], [5.65, 13.02, 44.4], [4.07, 11.68, 44.41], [1.02, 11.67, 44.32], [2.39, 13.02, 44.32], [1.19, 11.67, 42.5], [5.41, 13.02, 42.42], [2.51, 13.02, 42.4], [3.85, 0.93, 42.32], [2.62, 13.01, 40.48], [1.01, 11.68, 40.41], [3.96, 11.67, 40.41], [5.31, 13.02, 40.35], [4.08, 11.67, 38.5], [2.47, 13.02, 38.43], [5.42, 13.02, 38.43], [0.85, 0.93, 38.37], [5.54, 13.01, 36.52], [3.93, 11.68, 36.46], [0.97, 11.67, 36.46], [2.31, 13.02, 36.39], [1.08, 11.67, 34.54], [5.39, 13.02, 34.48], [2.43, 13.02, 34.48], [3.77, 0.93, 34.42], [2.54, 13.02, 32.57], [0.92, 11.68, 32.49], [3.88, 11.68, 32.51], [5.23, 13.02, 32.47], [4.0, 11.68, 30.61], [2.35, 13.01, 30.48], [5.36, 13.02, 30.54], [0.76, 0.94, 30.47], [5.45, 13.04, 28.68], [3.78, 11.76, 28.72], [0.8, 11.67, 28.43], [2.14, 12.99, 28.46], [5.65, 2.27, 44.4], [4.07, 0.93, 44.41], [1.02, 0.93, 44.32], [2.39, 2.27, 44.32], [1.19, 0.93, 42.5], [5.41, 2.27, 42.42], [2.51, 2.27, 42.4], [3.85, 3.62, 42.32], [2.62, 2.27, 40.48], [1.01, 0.93, 40.41], [3.96, 0.93, 40.41], [5.31, 2.28, 40.35], [4.08, 0.93, 38.5], [2.47, 2.28, 38.43], [5.42, 2.27, 38.43], [0.85, 3.62, 38.37], [5.54, 2.27, 36.52], [3.93, 0.93, 36.46], [0.97, 0.93, 36.46], [2.31, 2.28, 36.39], [1.08, 0.93, 34.54], [5.39, 2.28, 34.48], [2.43, 2.27, 34.48], [3.77, 3.62, 34.42], [2.54, 2.28, 32.57], [0.92, 0.93, 32.53], [3.88, 0.93, 32.51], [5.22, 2.28, 32.44], [4.01, 0.93, 30.6], [2.43, 2.24, 30.49], [5.34, 2.28, 30.52], [0.74, 3.62, 30.45], [5.48, 2.3, 28.6], [3.86, 0.82, 28.33], [0.92, 0.93, 28.61], [2.22, 2.28, 28.4]], "relaxed_positions_A": [[3.99, 0.0, 6.79], [5.79, 4.67, 7.86], [2.83, 2.06, 7.87], [5.64, 0.0, 7.83], [0.18, 2.02, 7.82], [3.14, 4.7, 7.81], [1.61, 0.0, 9.21], [4.59, 13.43, 9.51], [2.97, 4.74, 10.83], [0.01, 1.98, 10.83], [2.93, 13.43, 10.78], [2.96, 2.13, 10.77], [5.91, 4.59, 10.77], [4.44, 0.0, 12.29], [1.48, 0.0, 12.29], [0.0, 4.73, 13.77], [2.96, 1.98, 13.77], [0.0, 0.0, 13.77], [0.0, 2.12, 13.77], [2.96, 4.6, 13.77], [1.48, 0.0, 15.25], [4.44, 0.0, 15.25], [2.96, 4.73, 16.73], [0.0, 1.98, 16.73], [2.96, 0.0, 16.73], [2.96, 2.12, 16.73], [0.0, 4.6, 16.73], [4.44, 0.0, 18.2], [1.48, 0.0, 18.2], [0.0, 4.73, 19.68], [2.96, 1.98, 19.68], [0.0, 0.0, 19.68], [0.0, 2.12, 19.68], [2.96, 4.6, 19.68], [1.48, 0.0, 21.16], [4.44, 0.0, 21.16], [2.95, 4.72, 22.62], [5.91, 1.93, 22.6], [2.95, 13.33, 22.69], [3.0, 2.03, 22.75], [5.91, 4.59, 22.65], [4.62, 13.06, 23.95], [1.55, 13.23, 24.21], [5.71, 4.6, 25.59], [2.76, 2.13, 25.55], [5.7, 0.03, 25.59], [0.15, 2.01, 25.37], [3.11, 4.71, 25.44], [3.99, 0.22, 26.51], [1.03, 6.72, 6.79], [2.83, 11.38, 7.86], [5.79, 8.77, 7.87], [2.68, 6.72, 7.83], [3.14, 8.74, 7.82], [0.18, 11.41, 7.81], [4.57, 6.72, 9.21], [1.64, 6.71, 9.51], [0.02, 11.46, 10.83], [2.97, 8.69, 10.83], [5.88, 6.72, 10.78], [0.0, 8.84, 10.77], [2.95, 11.3, 10.77], [1.48, 6.72, 12.29], [4.44, 6.72, 12.29], [2.96, 11.45, 13.77], [0.0, 8.7, 13.77], [2.96, 6.72, 13.77], [2.96, 8.83, 13.77], [0.0, 11.31, 13.77], [4.44, 6.72, 15.25], [1.48, 6.72, 15.25], [5.91, 11.45, 16.73], [2.96, 8.7, 16.73], [5.91, 6.72, 16.73], [5.91, 8.83, 16.73], [2.96, 11.31, 16.73], [1.48, 6.72, 18.2], [4.44, 6.72, 18.2], [2.96, 11.45, 19.68], [5.91, 8.7, 19.68], [2.96, 6.72, 19.68], [2.96, 8.83, 19.68], [5.91, 11.31, 19.68], [4.44, 6.72, 21.16], [1.48, 6.72, 21.16], [0.06, 11.41, 22.46], [2.97, 8.69, 22.63], [5.88, 6.7, 22.67], [5.9, 8.82, 22.71], [2.88, 11.25, 22.43], [1.62, 6.74, 23.96], [4.57, 6.72, 24.27], [2.85, 11.43, 25.85], [5.74, 8.76, 25.64], [2.71, 6.71, 25.58], [3.14, 8.73, 25.54], [0.46, 11.71, 26.48], [0.95, 6.61, 26.6], [5.64, 4.97, 44.4], [4.07, 3.63, 44.41], [1.02, 3.63, 44.32], [2.39, 4.97, 44.32], [1.18, 3.63, 42.49], [5.4, 4.97, 42.42], [2.51, 4.97, 42.4], [3.84, 6.31, 42.32], [2.61, 4.97, 40.47], [1.0, 3.63, 40.41], [3.95, 3.63, 40.41], [5.3, 4.97, 40.34], [4.07, 3.62, 38.49], [2.46, 4.97, 38.43], [5.41, 4.97, 38.43], [0.85, 6.32, 38.37], [5.53, 4.97, 36.52], [3.92, 3.63, 36.45], [0.96, 3.63, 36.45], [2.31, 4.97, 36.39], [1.08, 3.62, 34.54], [5.38, 4.97, 34.48], [2.42, 4.97, 34.48], [3.77, 6.32, 34.41], [2.54, 4.97, 32.56], [0.92, 3.62, 32.52], [3.88, 3.63, 32.5], [5.23, 4.97, 32.42], [3.99, 3.63, 30.59], [2.37, 5.0, 30.52], [5.35, 4.98, 30.5], [0.77, 6.31, 30.43], [5.47, 4.99, 28.56], [3.77, 3.65, 28.63], [0.96, 3.65, 28.61], [2.24, 4.98, 28.5], [5.64, 7.66, 44.4], [4.07, 6.32, 44.41], [1.02, 6.31, 44.32], [2.39, 7.65, 44.32], [1.18, 6.31, 42.49], [5.4, 7.66, 42.42], [2.51, 7.66, 42.4], [3.84, 9.0, 42.32], [2.61, 7.65, 40.47], [1.0, 6.32, 40.41], [3.95, 6.31, 40.41], [5.3, 7.66, 40.34], [4.07, 6.31, 38.49], [2.46, 7.66, 38.43], [5.41, 7.66, 38.43], [0.85, 9.0, 38.37], [5.53, 7.65, 36.52], [3.92, 6.32, 36.45], [0.96, 6.31, 36.45], [2.31, 7.66, 36.39], [1.08, 6.31, 34.54], [5.38, 7.66, 34.48], [2.42, 7.66, 34.48], [3.77, 9.0, 34.41], [2.54, 7.66, 32.57], [0.92, 6.32, 32.49], [3.89, 6.32, 32.5], [5.23, 7.66, 32.43], [4.01, 6.32, 30.6], [2.39, 7.64, 30.54], [5.34, 7.66, 30.51], [0.74, 9.0, 30.45], [5.48, 7.69, 28.6], [3.76, 6.3, 28.72], [0.94, 6.36, 28.48], [2.28, 7.68, 28.58], [5.64, 10.34, 44.4], [4.07, 9.0, 44.41], [1.02, 9.0, 44.32], [2.39, 10.34, 44.32], [1.18, 9.0, 42.49], [5.4, 10.34, 42.42], [2.51, 10.34, 42.4], [3.84, 11.69, 42.32], [2.61, 10.34, 40.47], [1.0, 9.0, 40.41], [3.95, 9.0, 40.41], [5.3, 10.35, 40.34], [4.07, 9.0, 38.49], [2.46, 10.35, 38.43], [5.41, 10.34, 38.43], [0.85, 11.69, 38.37], [5.53, 10.34, 36.52], [3.92, 9.0, 36.45], [0.96, 9.0, 36.45], [2.31, 10.35, 36.39], [1.08, 9.0, 34.54], [5.38, 10.35, 34.48], [2.42, 10.34, 34.48], [3.77, 11.69, 34.41], [2.54, 10.34, 32.56], [0.92, 9.01, 32.53], [3.88, 9.0, 32.5], [5.23, 10.35, 32.43], [3.99, 9.01, 30.6], [2.37, 10.38, 30.5], [5.34, 10.34, 30.51], [0.79, 11.67, 30.4], [5.42, 10.3, 28.59], [3.74, 9.01, 28.59], [0.97, 9.01, 28.63], [2.2, 10.36, 28.38], [5.64, 13.03, 44.4], [4.07, 11.69, 44.41], [1.02, 11.68, 44.32], [2.39, 13.03, 44.32], [1.18, 11.68, 42.49], [5.4, 13.03, 42.42], [2.51, 13.03, 42.4], [3.84, 0.94, 42.32], [2.61, 13.03, 40.47], [1.0, 11.69, 40.41], [3.95, 11.69, 40.41], [5.3, 13.03, 40.34], [4.07, 11.68, 38.49], [2.46, 13.03, 38.43], [5.41, 13.03, 38.43], [0.85, 0.95, 38.37], [5.53, 13.03, 36.52], [3.92, 11.69, 36.45], [0.96, 11.69, 36.45], [2.31, 13.03, 36.39], [1.08, 11.68, 34.54], [5.38, 13.03, 34.48], [2.42, 13.03, 34.48], [3.77, 0.95, 34.41], [2.54, 13.03, 32.56], [0.92, 11.68, 32.49], [3.88, 11.69, 32.51], [5.23, 13.03, 32.46], [4.01, 11.69, 30.6], [2.37, 13.02, 30.48], [5.36, 13.03, 30.54], [0.76, 0.96, 30.45], [5.45, 13.05, 28.68], [3.81, 11.76, 28.7], [0.81, 11.68, 28.43], [2.13, 13.01, 28.44], [5.64, 2.28, 44.4], [4.07, 0.94, 44.41], [1.02, 0.94, 44.32], [2.39, 2.28, 44.32], [1.18, 0.94, 42.49], [5.4, 2.29, 42.42], [2.51, 2.28, 42.4], [3.84, 3.63, 42.32], [2.61, 2.28, 40.47], [1.0, 0.94, 40.41], [3.95, 0.94, 40.41], [5.3, 2.29, 40.34], [4.07, 0.94, 38.49], [2.46, 2.29, 38.43], [5.41, 2.28, 38.43], [0.85, 3.63, 38.37], [5.53, 2.28, 36.52], [3.92, 0.94, 36.45], [0.96, 0.94, 36.45], [2.31, 2.29, 36.39], [1.08, 0.94, 34.54], [5.38, 2.29, 34.48], [2.42, 2.28, 34.48], [3.77, 3.63, 34.41], [2.54, 2.29, 32.56], [0.92, 0.94, 32.53], [3.88, 0.94, 32.5], [5.23, 2.29, 32.44], [4.01, 0.94, 30.6], [2.45, 2.25, 30.49], [5.34, 2.29, 30.51], [0.75, 3.64, 30.44], [5.48, 2.32, 28.61], [3.86, 0.83, 28.32], [0.92, 0.95, 28.61], [2.21, 2.29, 28.43]], "largest_force_eV_per_A": 0.013}, "notes_on_the_results": {"warnings": ["Ba₂ZrO₄'s bare levels, and so the dipole, are those of its partly filled plane, and may be far from a real surface's. So may the line-up, where the crystals hardly bond."]}, "run_times": ["structure search with the learned potential PET-MAD and D3 (278 atoms): 426 s on 16 vCPUs (Intel Xeon).", "r²SCAN+rVV10 potentials and edges of a bulk crystal in our DFT code, 2 runs (4 to 7 atoms): 6 to 8 s each on 16 vCPUs (AMD EPYC).", "HSE06 band edges of a bulk crystal in our DFT code, 2 runs (4 to 7 atoms): 6 to 9 s each on 16 vCPUs (AMD EPYC).", "r²SCAN+rVV10 relaxation of a slab in our DFT code, 3 runs (98 to 278 atoms): 166 to 2,883 s each on 16 vCPUs (Intel Xeon).", "r²SCAN+rVV10 single point of a slab in our DFT code, 3 runs (98 to 278 atoms): 61 to 350 s each on 16 vCPUs (AMD EPYC, Intel Xeon)."]}